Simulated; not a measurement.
{"series": "Adsorption of SiMe3(NEt2) on Si(100)", "what_changes": "how the surface is ended", "about": "These values are gathered from the members' own records, and the series may have further members that aren't given here. A pair of members is compared in the methods that have both. The methods disagree on it if two put it in opposite orders, each by more than any stated margin, and it's otherwise too close to tell if one is within that margin. Signs are counted likewise. A percentage is null where the mean size is within the margin. Agreement between methods doesn't show that they're right.", "quantities": [{"quantity": "adsorption energy, in eV", "methods_and_checks": ["Plane-wave PAW DFT, with one adsorbate in a periodic slab's cell. A learned potential proposed the poses, r²SCAN+rVV10 relaxed the best, and the other functionals took its lowest structure, which they relaxed again on metals and left as it was elsewhere, so another form may be lower in them. Each value is for the lowest structure found in which the adsorbate stays whole, counted from the clean slab and the free adsorbate, and is negative for binding. A member that reacted in every start, or in effect in its lowest structure, is missing. Reactions weren't searched for and no barrier was calculated, so a member with no remark on a lower product may be only metastable too. Members can also differ in their cell, as each one's coverage shows, and unlike surfaces in their slab's thickness and in how fully they're ended."], "members": [{"member": "Si(100)-(2×1), with one Cl on each dimer atom", "note": "0.8 per nm²; no bond to the surface; its class is unchecked against measurements; its own record has a doubt", "r²SCAN+rVV10": -0.52, "rev-vdW-DF2": -0.49, "RPBE-D3": -0.48, "HSE06-D3": -0.57}, {"member": "Si(100)-(2×1), with one H on each dimer atom", "note": "0.8 per nm²; no bond to the surface; its class is unchecked against measurements", "r²SCAN+rVV10": -0.55, "rev-vdW-DF2": -0.56, "RPBE-D3": -0.53, "HSE06-D3": -0.69, "ωB97M-V": -0.69}, {"member": "Si(100)-(2×1), with one OH and one H on each dimer, and every OH on the same side of the row", "note": "0.8 per nm²; hydrogen-bonded; counted from a metastable form of the clean slab; its class is unchecked against measurements", "r²SCAN+rVV10": -0.84, "rev-vdW-DF2": -0.81, "RPBE-D3": -0.77, "HSE06-D3": -0.87, "ωB97M-V": -0.86}], "agreement": {"margin": 0.05, "all methods": {"on_each_member's_sign": {"agree": 3, "disagree": 0}, "on_each_pair's_order": {"agree": 2, "disagree": 0, "too_close_to_tell": 1}}, "rev-vdW-DF2 against r²SCAN+rVV10": {"on_each_member's_sign": {"agree": 3, "disagree": 0}, "on_each_pair's_order": {"agree": 2, "disagree": 0, "too_close_to_tell": 1}, "mean_difference": 0.0167, "mean_absolute_difference_as_percent_of_the_mean_size": 3.7, "mean_absolute_difference_in_changes_between_members_as_percent_of_their_mean_size": 12.5}, "RPBE-D3 against r²SCAN+rVV10": {"on_each_member's_sign": {"agree": 3, "disagree": 0}, "on_each_pair's_order": {"agree": 2, "disagree": 0, "too_close_to_tell": 1}, "mean_difference": 0.0433, "mean_absolute_difference_as_percent_of_the_mean_size": 6.8, "mean_absolute_difference_in_changes_between_members_as_percent_of_their_mean_size": 15.6}, "HSE06-D3 against r²SCAN+rVV10": {"on_each_member's_sign": {"agree": 3, "disagree": 0}, "on_each_pair's_order": {"agree": 2, "disagree": 0, "too_close_to_tell": 1}, "mean_difference": -0.0733, "mean_absolute_difference_as_percent_of_the_mean_size": 11.5, "mean_absolute_difference_in_changes_between_members_as_percent_of_their_mean_size": 34.4}, "ωB97M-V against r²SCAN+rVV10": {"on_each_member's_sign": {"agree": 2, "disagree": 0}, "on_each_pair's_order": {"agree": 1, "disagree": 0}, "mean_difference": -0.08, "mean_absolute_difference_as_percent_of_the_mean_size": 11.5, "mean_absolute_difference_in_changes_between_members_as_percent_of_their_mean_size": 41.4}}}]}